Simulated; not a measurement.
{"formula": "LaTiTa3O11", "space_group": "C2", "property": "orbital make-up of the electronic states", "method": {"name": "r²SCAN, with Löwdin's projections of the states", "program": "our DFT code", "known_error": "In our tests on 61 crystals, our DFT code and VASP agreed within 0.05 eV on a centre and 1 point on a share nine times in ten, but another choice of orbitals often changes a share by 10 to 60% of itself, and typically moves a centre by 0.1 eV, or by 0.3 for an early metal's d and 0.7 for a metal's p."}, "notes": ["Our DFT code projects the states on free atoms' orbitals, made orthogonal by Löwdin's method, and our own script averages over energy, so counts and shares are approximate.", "A shell's centre is the mean energy of the middle 80% of its filled states, over all its element's atoms, and its marks are the means around their 10% and 90% points. Its count includes its share of the bonds, so a formally empty shell has one too.", "What a shell has below the lowest energy that is counted, as in the 2s bands of N, O and F, is left out, so its count can be short.", "Energies are from the valence-band top, and states are counted down to −12 eV. A shell may have gaps between its marks, so its centre is a mean and needn't be a level. Weight in a distant band can pull a mark far out, and the centre too.", "The shares of the highest filled and the lowest empty state are means over any states that are degenerate with them. Those within 0.3 eV can differ, since a flatter band nearby can outweigh that state.", "The rest of the states lies in shells that aren't named, such as most elements' outer s, or in no orbital, as between the atoms. Most metals' empty p shells aren't projected on, so their neighbours' counts and shares take in part of that weight.", "The d shell of La is wide enough to take in part of the neighbours' states, so its weight in the filled states can be too high.", "The f shell of La is empty in the free atom, so its count is mixed in from other states, and its weight in the filled states depends much on the projection.", "These states are calculated without spin–orbit coupling, which would split Ta 5d.", "The remaining notes are on the crystal's structure and ground state.", "In a wide-gap oxide of Ti, V, Nb, Ta, Mo or W, the gap in r²SCAN is typically 0 to 15% below the measured edge of absorption, by our tests."], "structure": {"cell": {"a": 6.113, "b": 10.95, "c": 12.292, "beta": 90.24}, "sites": [["La", "2a", 0, 0, 0], ["La", "2b", 0, 0.3336, 0.5], ["Ti", "4c", 0.168, 0.4944, 0.2512], ["Ta", "2a", 0, 0.3356, 0], ["Ta", "2b", 0, 0.0024, 0.5], ["Ta", "4c", 0.1335, 0.1627, 0.2487], ["Ta", "4c", 0.1771, 0.8409, 0.2504], ["O", "4c", 0.0028, 0.9938, 0.7867], ["O", "4c", 0.0077, 0.3313, 0.2864], ["O", "4c", 0.1018, 0.1928, 0.0924], ["O", "4c", 0.1062, 0.1368, 0.4085], ["O", "4c", 0.1079, 0.7721, 0.7478], ["O", "4c", 0.1242, 0.5394, 0.7517], ["O", "4c", 0.1543, 0.4483, 0.0948], ["O", "4c", 0.1591, 0.8822, 0.4068], ["O", "4c", 0.2319, 0.1641, 0.7497], ["O", "4c", 0.2369, 0.8477, 0.0924], ["O", "4c", 0.2414, 0.4818, 0.4049]], "relaxed_in": "r²SCAN", "starting_structure": "a guess, made by putting other elements into another crystal's structure, and relaxing or resizing it with learned potentials"}, "values": {"filled_shells": {"La 5d": {"electrons_per_atom": 1.0, "centre_eV": -2.98, "lower_mark_eV": -4.9, "upper_mark_eV": -1.1}, "La 4f": {"electrons_per_atom": 0.2, "centre_eV": -1.87, "lower_mark_eV": -4.1, "upper_mark_eV": -0.7}, "Ti 3d": {"electrons_per_atom": 1.9, "centre_eV": -3.06, "lower_mark_eV": -4.9, "upper_mark_eV": -1.1}, "Ta 5d": {"electrons_per_atom": 2.3, "centre_eV": -3.85, "lower_mark_eV": -5.3, "upper_mark_eV": -1.7}, "O 2p": {"electrons_per_atom": 4.9, "centre_eV": -2.44, "lower_mark_eV": -4.9, "upper_mark_eV": -0.6}}, "shares_within_0.3_eV_of_the_valence_band_top_percent": {"O 2p": 93, "Ta 5d": 3, "Ti 3d": 2, "the rest": 2}, "shares_within_0.3_eV_of_the_conduction_band_bottom_percent": {"Ti 3d": 64, "Ta 5d": 23, "O 2p": 9, "La 5d": 1, "La 4f": 1, "the rest": 2}, "shares_of_the_highest_filled_state_percent": {"O 2p": 96, "Ta 5d": 2, "Ti 3d": 1, "the rest": 2}, "shares_of_the_lowest_empty_state_percent": {"Ti 3d": 62, "Ta 5d": 27, "O 2p": 7, "La 4f": 1, "the rest": 2}}, "ground_state": {"method": "r²SCAN", "program": "our DFT code", "energy_above_hull_meV_per_atom": 0, "magnetic_order": "none"}, "run_times": {"this_property": ["Our DFT code, r²SCAN single point with density of states (32 atoms, 75 k-points, 605-point k-mesh for the density of states): 2.1 min on 16 vCPUs (AMD EPYC)."]}}